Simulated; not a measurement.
{"material": "P6₃/mmc MoSe₂(0001) on P-3c1 Mg₄Nb₂O₉(0001)", "family": "junctions of semiconductors and insulators", "design": {"substrate": "Mg4Nb2O9", "film": "MoSe2", "fit": 1}, "method": "One abrupt interface between two stoichiometric slabs in vacuum, at 0 K, with the film strained to the substrate. Indices are on the axes of each space group's standard setting. Each crystal was relaxed beforehand in r²SCAN+rVV10 in VASP. The learned potential PET-MAD ranked its faces and endings, and with D3 chose the arrangement, and but for magnetic metals and some other magnets set the film's thinning and inner displacements and each slab's far face, which DFT holds as they are. r²SCAN+rVV10 in our DFT code (PAW, 480 eV, dipole correction) relaxed up to 6 Å on each side of the interface, and the same atoms of each slab alone, for up to three pairs of endings. The values are those of the pair with the highest work of separation less the cost of its two cuts, which is the potential's less what the bare slabs gain in DFT. Band edges are those of the unstrained bulk crystals in HSE06, plus any spin–orbit shift from r²SCAN in VASP, lined up by the atoms' potentials in each slab's middle, and followed to the interface along any field there.", "check_against_measurements": {"summary": "The valence offsets were compared with published measurements on 103 pairs, whatever face was measured, and the conduction offsets on 40, many of them derived from measured gaps. They were 0.91 and 0.93 eV off (root mean square). Half of the valence offsets were within 0.38 eV, but 19 missed by over 1 eV, and the worst by 3.9 eV. Sorted afterwards, those with a face that is said to be made neutral by a partly filled plane, or with a warning of a field, did no better than predicting no change, and those with a gap of over 6 eV were about 1.2 eV off. The work and the dipole are unchecked. About a fifth of the library was added after this comparison: most of its magnets, ordered alloys and semimetals, every crystal of over 24 atoms, and those with Pr, Nd or a noble gas.", "properties": {"valence offset": {"bar": "missed, with a mean error in a change of 0.92 eV, against a bar of 0.35 and 1.76 for predicting no change", "least_change_taken_as_resolved": "0.95 eV"}, "conduction offset": {"bar": "missed, with a mean error in a change of 0.70 eV, against a bar of 0.35 and 1.42 for predicting no change", "least_change_taken_as_resolved": "0.95 eV"}}}, "warnings": ["Only those faces of Mg₄Nb₂O₉ that have small cells were tried, so it may have one of lower energy.", "Nothing tests how far the two crystals would react in time, or whether this interface could be grown. Other faces, endings or oxygen contents can give very different values."], "caution": "Some of these results are doubtful; see the notes after them.", "substrate": {"formula": "Mg4Nb2O9", "space_group": "P-3c1", "lattice_lengths_A": [5.138, 5.138, 13.939], "face": "(0001)", "cells_in_the_ending": 1, "outer_planes_before_relaxing": "Mg, O₃ at 0.9 Å, Nb at 1.7 Å, Mg at 2.4 Å", "on_the_relaxed_bare_face": "each element's outermost atom lies at a depth of 0.0 Å for Mg, 0.4 Å for O and 1.2 Å for Nb", "hse06_gap_eV": 5.25, "r2scan_rvv10_gap_without_spin_orbit_coupling_eV": 4.14, "spin_orbit_coupling_included": true, "bare_ionisation_energy_eV": 7.07, "bare_electron_affinity_eV": 1.82}, "film": {"formula": "MoSe2", "space_group": "P6_3/mmc", "lattice_lengths_A": [3.31, 3.31, 13.126], "face": "(0001)", "cells_in_the_ending": 1, "outer_planes_before_relaxing": "Se, Mo at 1.7 Å", "on_the_relaxed_bare_face": "each element's outermost atom lies at a depth of 0.0 Å for Se and 1.6 Å for Mo", "note": "The lattice lengths are the unstrained crystal's, and the bare levels the strained film's.", "hse06_gap_eV": 1.4, "r2scan_rvv10_gap_without_spin_orbit_coupling_eV": 1.0, "spin_orbit_coupling_included": true, "bare_ionisation_energy_eV": 5.47, "bare_electron_affinity_eV": 4.07}, "fit": "7 cells of MoSe₂(0001) on 3 of Mg₄Nb₂O₉(0001), with [1-540] along [1-100], in 68.6 Å² and 219 atoms; the film is strained by +1.6% and +1.6% in the plane and −0.5% along its normal", "values": {"valence_offset_eV": 0.86, "conduction_offset_eV": -2.98, "work_of_separation_J_per_m2": 0.39, "shortest_distance_across_A": 2.86, "interface_dipole_eV": -0.74, "alignment": "straddling (type I), with the lower conduction edge in MoSe₂ and the higher valence edge in MoSe₂"}, "standard_errors": {}, "definitions": {"valence_offset_eV": "The film's valence edge less the substrate's.", "conduction_offset_eV": "The film's conduction edge less the substrate's.", "work_of_separation_J_per_m2": "The energy to part the interface into two relaxed slabs, with the film still strained.", "shortest_distance_across_A": "The shortest distance between an atom of the substrate and one of the film.", "interface_dipole_eV": "How far joining raises the film's levels against the substrate's, from where a common vacuum level puts them."}, "search": ["the learned potential PET-MAD, with D3's dispersion, relaxed 32 placings, and has a work of separation of 0.53 J/m² for this one", "Mg₄Nb₂O₉ ends, before relaxing and in one cell of its face, in Mg, O₃ at 0.9 Å, Nb at 1.7 Å, Mg at 2.4 Å", "MoSe₂ ends, before relaxing and in one cell of its face, in Se, Mo at 1.7 Å"], "other_endings": [], "bonding": "shortest distance across 2.86 Å (Se–Mg, the film's atom first); contacts within 1.17 times their covalent radii and 0.7 Å of both atoms' shortest: Se–Mg 4.4 per nm² at 2.86–3.03 Å", "structure": {"cell_A": [[0.0, 8.899, 0.0], [-7.707, -4.449, 0.0], [0.0, 0.0, 60.48]], "symbols": "Mg O O O Nb Mg O O O Mg Nb O O O Mg Mg O O O Nb Mg O O O Mg Nb O O O Mg Mg O O O Nb Mg O O O Mg Nb O O O Mg Mg O O O Nb Mg O O O Mg Nb O O O Mg Mg O O O Nb Mg O O O Mg Nb O O O Mg Mg O O O Nb Mg O O O Mg Nb O O O Mg Mg O O O Nb Mg O O O Mg Nb O O O Mg Mg O O O Nb Mg O O O Mg Nb O O O Mg Mg O O O Nb Mg O O O Mg Nb O O O Mg Se Mo Se Se Mo Se Se Mo Se Se Mo Se Se Mo Se Se Mo Se Se Mo Se Se Mo Se Se Mo Se Se Mo Se Se Mo Se Se Mo Se Se Mo Se Se Mo Se Se Mo Se Se Mo Se Se Mo Se Se Mo Se Se Mo Se Se Mo Se Se Mo Se Se Mo Se Se Mo Se Se Mo Se Se Mo Se Se Mo Se Se Mo Se Se Mo Se", "substrate_atoms": 135, "positions_from_the_learned_potential_A": [[-5.14, 2.96, 7.76], [-0.95, 1.39, 8.1], [-3.46, 0.13, 8.1], [-3.3, 2.92, 8.11], [-5.14, -0.0, 8.92], [-2.57, 1.48, 9.49], [-6.95, 3.15, 10.42], [-4.39, 1.3, 10.42], [-1.51, -0.01, 10.42], [-5.14, 2.97, 11.28], [-5.14, -0.0, 11.93], [-3.54, 3.03, 12.74], [-5.99, 4.32, 12.74], [-5.88, 1.55, 12.74], [-2.57, 1.48, 13.69], [-5.14, 2.97, 14.14], [-4.17, 1.42, 15.09], [-1.72, 0.13, 15.09], [-1.82, 2.9, 15.09], [-5.14, -0.0, 15.89], [-2.57, 1.48, 16.58], [-5.88, 1.29, 17.4], [-3.31, 3.16, 17.4], [-3.65, -0.0, 17.4], [-5.14, 2.97, 18.22], [-5.14, -0.0, 18.91], [-6.74, 3.03, 19.71], [-4.28, 4.32, 19.71], [-4.39, 1.55, 19.71], [-2.57, 1.48, 20.66], [-5.14, 2.97, 21.11], [-0.97, 1.42, 22.06], [-3.42, 0.13, 22.06], [-3.32, 2.9, 22.06], [-5.14, -0.0, 22.88], [-2.57, 1.48, 23.54], [-6.95, 3.16, 24.37], [-4.39, 1.31, 24.37], [-1.5, -0.01, 24.37], [-5.14, 2.98, 25.33], [-5.13, 0.01, 25.88], [-3.51, 3.05, 26.69], [-6.01, 4.38, 26.66], [-5.87, 1.53, 26.68], [-2.59, 1.48, 27.24], [-0.0, 2.96, 7.76], [-3.52, 5.84, 8.1], [-6.03, 4.58, 8.1], [-5.87, -1.52, 8.11], [-0.0, 8.9, 8.92], [-5.14, 5.93, 9.49], [-1.81, 3.15, 10.42], [-6.96, -3.14, 10.42], [-4.07, 4.44, 10.42], [-0.0, 2.97, 11.28], [-7.71, 4.45, 11.93], [-6.11, -1.42, 12.74], [-0.85, 4.32, 12.74], [-0.75, 1.55, 12.74], [-5.14, -2.97, 13.69], [-0.0, 2.97, 14.14], [-6.74, -3.03, 15.09], [-4.28, 4.58, 15.09], [-4.39, -1.55, 15.09], [0.0, 0.0, 15.89], [-5.14, -2.97, 16.58], [-0.75, 1.29, 17.4], [-5.88, -1.29, 17.4], [-6.22, 4.45, 17.4], [-0.0, 2.97, 18.22], [0.0, 0.0, 18.91], [-1.6, 3.03, 19.71], [-6.85, -0.13, 19.71], [-6.96, -2.9, 19.71], [-5.14, -2.97, 20.66], [-0.0, 2.97, 21.11], [-3.54, 5.87, 22.06], [-5.99, 4.58, 22.06], [-5.88, -1.55, 22.06], [-7.71, 4.45, 22.88], [-5.14, -2.97, 23.55], [-1.82, 3.16, 24.37], [-6.97, -3.14, 24.37], [-4.07, 4.44, 24.37], [-0.01, 2.97, 25.33], [-7.71, -4.45, 25.88], [-6.1, -1.38, 26.68], [-0.89, 4.34, 26.69], [-0.78, 1.51, 26.67], [-5.15, -2.93, 27.23], [-2.57, 7.41, 7.76], [-6.09, 1.39, 8.1], [-0.89, 4.58, 8.1], [-0.73, 7.37, 8.11], [-2.57, 4.45, 8.92], [-0.0, 5.93, 9.49], [-4.38, -1.3, 10.42], [-1.83, 5.75, 10.42], [-6.64, -0.01, 10.42], [-2.57, -1.48, 11.28], [-2.57, 4.45, 11.93], [-0.97, 7.48, 12.74], [-3.42, -0.13, 12.74], [-3.32, 6.0, 12.74], [-7.71, 1.48, 13.69], [-2.57, 7.42, 14.14], [-1.6, 5.87, 15.09], [-6.85, 0.13, 15.09], [-6.96, 2.9, 15.09], [-2.57, 4.45, 15.89], [-7.71, 1.48, 16.58], [-3.31, 5.74, 17.4], [-0.75, 7.61, 17.4], [-1.08, 4.45, 17.4], [-2.57, 7.42, 18.22], [-2.57, 4.45, 18.91], [-4.17, -1.42, 19.71], [-1.72, -0.13, 19.71], [-1.82, 6.0, 19.71], [-7.71, 1.48, 20.66], [-2.57, 7.42, 21.11], [-6.11, 1.42, 22.06], [-0.85, 4.58, 22.06], [-0.75, 7.35, 22.06], [-2.57, 4.45, 22.88], [-0.0, 5.94, 23.54], [-4.38, -1.29, 24.38], [-1.83, 5.76, 24.38], [-6.64, -0.0, 24.37], [-2.56, 7.42, 25.34], [-2.58, 4.46, 25.89], [-0.91, 7.48, 26.68], [-3.45, -0.12, 26.7], [-3.32, 5.97, 26.69], [-7.69, 1.46, 27.21], [-1.96, 0.83, 52.72], [-3.8, 1.47, 51.09], [-1.96, 0.83, 49.45], [-3.79, 1.47, 46.2], [-1.96, 0.83, 44.56], [-3.79, 1.47, 42.92], [-1.96, 0.83, 39.67], [-3.8, 1.46, 38.03], [-1.96, 0.83, 36.39], [-3.81, 1.45, 33.15], [-1.96, 0.83, 31.53], [-3.78, 1.48, 29.89], [-7.47, 2.74, 52.72], [-1.59, 7.82, 51.09], [-7.46, 2.74, 49.45], [-1.59, 7.82, 46.2], [-7.46, 2.74, 44.56], [-1.59, 7.82, 42.92], [-7.47, 2.73, 39.67], [-1.6, 7.82, 38.03], [-7.47, 2.73, 36.39], [-1.6, 7.82, 33.17], [-7.48, 2.75, 31.53], [-1.61, 7.82, 29.89], [-3.06, 6.55, 52.72], [-4.9, -1.71, 51.09], [-3.06, 6.55, 49.45], [-4.89, -1.71, 46.2], [-3.06, 6.55, 44.56], [-4.89, -1.71, 42.92], [-3.06, 6.55, 39.67], [-4.9, -1.72, 38.03], [-3.06, 6.55, 36.39], [-4.9, -1.71, 33.15], [-3.06, 6.54, 31.53], [-4.89, -1.75, 29.9], [-5.27, 0.2, 52.72], [-7.1, 0.83, 51.09], [-5.26, 0.19, 49.45], [-7.1, 0.83, 46.2], [-5.26, 0.2, 44.56], [-7.1, 0.83, 42.92], [-5.26, 0.19, 39.67], [-7.1, 0.83, 38.03], [-5.26, 0.19, 36.39], [-7.09, 0.83, 33.15], [-5.26, 0.19, 31.5], [-7.13, 0.83, 29.9], [-0.86, 4.01, 52.72], [-2.7, 4.65, 51.09], [-0.86, 4.01, 49.45], [-2.69, 4.65, 46.2], [-0.86, 4.01, 44.56], [-2.69, 4.65, 42.92], [-0.86, 4.01, 39.67], [-2.7, 4.64, 38.03], [-0.86, 4.01, 36.39], [-2.7, 4.64, 33.17], [-0.88, 4.0, 31.54], [-2.7, 4.64, 29.9], [-4.16, 3.37, 52.72], [-6.0, 4.01, 51.09], [-4.16, 3.37, 49.45], [-5.99, 4.01, 46.2], [-4.16, 3.37, 44.56], [-6.0, 4.01, 42.92], [-4.16, 3.37, 39.67], [-6.0, 4.01, 38.03], [-4.16, 3.37, 36.39], [-6.0, 4.01, 33.17], [-4.16, 3.38, 31.53], [-6.0, 4.0, 29.9], [-6.37, -2.98, 52.72], [-0.49, 2.1, 51.09], [-6.36, -2.98, 49.45], [-0.49, 2.1, 46.2], [-6.36, -2.98, 44.56], [-0.49, 2.1, 42.92], [-6.37, -2.99, 39.67], [-0.49, 2.1, 38.03], [-6.37, -2.99, 36.39], [-0.5, 2.1, 33.17], [-6.38, -2.99, 31.53], [-0.5, 2.11, 29.9]], "relaxed_positions_A": [[-5.14, 2.96, 7.76], [-0.95, 1.39, 8.1], [-3.46, 0.13, 8.1], [-3.3, 2.92, 8.11], [-5.14, -0.0, 8.92], [-2.57, 1.48, 9.49], [-6.95, 3.15, 10.42], [-4.39, 1.3, 10.42], [-1.51, -0.01, 10.42], [-5.14, 2.97, 11.28], [-5.14, -0.0, 11.93], [-3.54, 3.03, 12.74], [-5.99, 4.32, 12.74], [-5.88, 1.55, 12.74], [-2.57, 1.48, 13.69], [-5.14, 2.97, 14.14], [-4.17, 1.42, 15.09], [-1.72, 0.13, 15.09], [-1.82, 2.9, 15.09], [-5.14, 0.0, 15.89], [-2.57, 1.48, 16.58], [-5.88, 1.29, 17.4], [-3.31, 3.16, 17.4], [-3.65, 0.0, 17.4], [-5.14, 2.97, 18.22], [-5.14, 0.0, 18.91], [-6.74, 3.03, 19.71], [-4.28, 4.32, 19.71], [-4.39, 1.55, 19.71], [-2.57, 1.48, 20.66], [-5.14, 2.97, 21.11], [-0.97, 1.42, 22.06], [-3.42, 0.13, 22.06], [-3.32, 2.9, 22.06], [-5.14, 0.0, 22.87], [-2.57, 1.48, 23.52], [-6.95, 3.15, 24.37], [-4.38, 1.3, 24.38], [-1.51, -0.0, 24.38], [-5.14, 2.98, 25.32], [-5.14, 0.01, 25.87], [-3.52, 3.07, 26.7], [-6.02, 4.35, 26.67], [-5.85, 1.53, 26.69], [-2.6, 1.48, 27.08], [-0.0, 2.96, 7.76], [-3.52, 5.84, 8.1], [-6.03, 4.58, 8.1], [-5.87, -1.52, 8.11], [-0.0, 8.9, 8.92], [-5.14, 5.93, 9.49], [-1.81, 3.15, 10.42], [-6.96, -3.14, 10.42], [-4.07, 4.44, 10.42], [-0.0, 2.97, 11.28], [-7.71, 4.45, 11.93], [-6.11, -1.42, 12.74], [-0.85, 4.32, 12.74], [-0.75, 1.55, 12.74], [-5.14, -2.97, 13.69], [0.0, 2.97, 14.14], [-6.74, -3.03, 15.09], [-4.28, 4.58, 15.09], [-4.39, -1.55, 15.09], [0.0, 0.0, 15.89], [-5.14, -2.97, 16.58], [-0.75, 1.29, 17.4], [-5.88, -1.29, 17.4], [-6.22, 4.45, 17.4], [0.0, 2.97, 18.22], [0.0, 0.0, 18.91], [-1.6, 3.03, 19.71], [-6.85, -0.13, 19.71], [-6.96, -2.9, 19.71], [-5.14, -2.97, 20.66], [0.0, 2.97, 21.11], [-3.54, 5.87, 22.06], [-5.99, 4.58, 22.06], [-5.88, -1.55, 22.06], [-7.71, 4.45, 22.87], [-5.14, -2.97, 23.52], [-1.82, 3.15, 24.38], [-6.96, -3.14, 24.38], [-4.07, 4.46, 24.38], [-0.01, 2.97, 25.32], [-7.71, -4.45, 25.87], [-6.11, -1.36, 26.7], [-0.9, 4.31, 26.7], [-0.75, 1.5, 26.69], [-5.14, -2.93, 27.05], [-2.57, 7.41, 7.76], [-6.09, 1.39, 8.1], [-0.89, 4.58, 8.1], [-0.73, 7.37, 8.11], [-2.57, 4.45, 8.92], [-0.0, 5.93, 9.49], [-4.38, -1.3, 10.42], [-1.83, 5.75, 10.42], [-6.64, -0.01, 10.42], [-2.57, -1.48, 11.28], [-2.57, 4.45, 11.93], [-0.97, 7.48, 12.74], [-3.42, -0.13, 12.74], [-3.32, 6.0, 12.74], [-7.71, 1.48, 13.69], [-2.57, 7.42, 14.14], [-1.6, 5.87, 15.09], [-6.85, 0.13, 15.09], [-6.96, 2.9, 15.09], [-2.57, 4.45, 15.89], [-7.71, 1.48, 16.58], [-3.31, 5.74, 17.4], [-0.75, 7.61, 17.4], [-1.08, 4.45, 17.4], [-2.57, 7.42, 18.22], [-2.57, 4.45, 18.91], [-4.17, -1.42, 19.71], [-1.72, -0.13, 19.71], [-1.82, 6.0, 19.71], [-7.71, 1.48, 20.66], [-2.57, 7.42, 21.11], [-6.11, 1.42, 22.06], [-0.85, 4.58, 22.06], [-0.75, 7.35, 22.06], [-2.57, 4.45, 22.87], [-0.0, 5.94, 23.52], [-4.39, -1.31, 24.39], [-1.81, 5.75, 24.38], [-6.64, 0.01, 24.38], [-2.57, 7.41, 25.33], [-2.57, 4.46, 25.88], [-0.92, 7.49, 26.69], [-3.47, -0.15, 26.71], [-3.29, 5.97, 26.71], [-7.68, 1.46, 27.1], [-1.96, 0.83, 52.68], [-3.8, 1.47, 51.04], [-1.96, 0.83, 49.41], [-3.79, 1.47, 46.16], [-1.96, 0.83, 44.51], [-3.8, 1.47, 42.87], [-1.96, 0.83, 39.63], [-3.8, 1.46, 37.98], [-1.96, 0.83, 36.34], [-3.8, 1.45, 33.1], [-1.95, 0.82, 31.47], [-3.78, 1.47, 29.83], [-7.47, 2.74, 52.68], [-1.6, 7.82, 51.04], [-7.47, 2.74, 49.41], [-1.59, 7.82, 46.16], [-7.46, 2.74, 44.51], [-1.59, 7.82, 42.87], [-7.47, 2.73, 39.63], [-1.6, 7.82, 37.98], [-7.47, 2.73, 36.34], [-1.59, 7.81, 33.12], [-7.47, 2.74, 31.47], [-1.6, 7.81, 29.83], [-3.07, 6.55, 52.68], [-4.9, -1.71, 51.04], [-3.06, 6.55, 49.41], [-4.9, -1.71, 46.16], [-3.06, 6.55, 44.51], [-4.9, -1.71, 42.87], [-3.07, 6.55, 39.63], [-4.9, -1.72, 37.98], [-3.07, 6.55, 36.34], [-4.9, -1.72, 33.1], [-3.05, 6.54, 31.47], [-4.88, -1.75, 29.83], [-5.27, 0.19, 52.68], [-7.1, 0.83, 51.04], [-5.27, 0.19, 49.41], [-7.1, 0.83, 46.16], [-5.26, 0.2, 44.51], [-7.1, 0.83, 42.87], [-5.27, 0.19, 39.63], [-7.1, 0.83, 37.98], [-5.27, 0.19, 36.34], [-7.09, 0.82, 33.09], [-5.26, 0.18, 31.44], [-7.12, 0.82, 29.84], [-0.86, 4.01, 52.68], [-2.7, 4.64, 51.04], [-0.86, 4.01, 49.41], [-2.69, 4.65, 46.16], [-0.86, 4.01, 44.51], [-2.69, 4.65, 42.87], [-0.86, 4.0, 39.63], [-2.7, 4.64, 37.98], [-0.86, 4.0, 36.34], [-2.7, 4.63, 33.12], [-0.87, 3.99, 31.48], [-2.69, 4.63, 29.83], [-4.17, 3.37, 52.68], [-6.0, 4.01, 51.04], [-4.16, 3.37, 49.41], [-6.0, 4.01, 46.16], [-4.16, 3.37, 44.51], [-6.0, 4.01, 42.87], [-4.17, 3.37, 39.63], [-6.0, 4.0, 37.98], [-4.17, 3.37, 36.34], [-6.0, 4.0, 33.11], [-4.16, 3.37, 31.47], [-5.99, 3.99, 29.83], [-6.37, -2.98, 52.68], [-0.5, 2.1, 51.04], [-6.37, -2.98, 49.41], [-0.49, 2.1, 46.16], [-6.36, -2.98, 44.51], [-0.49, 2.1, 42.87], [-6.37, -2.99, 39.63], [-0.5, 2.1, 37.98], [-6.37, -2.99, 36.34], [-0.49, 2.09, 33.12], [-6.37, -3.0, 31.47], [-0.49, 2.1, 29.83]], "largest_force_eV_per_A": 0.061}, "notes_on_the_results": {"warnings": ["Alone, the slab of Mg₄Nb₂O₉ has rearranged, moving an atom of Mg by 1.6 Å. Its bare levels are that slab's, and the work is measured against it."]}, "run_times": ["structure search with the learned potential PET-MAD and D3 (219 atoms): 408 s on 16 vCPUs (AMD EPYC).", "r²SCAN+rVV10 potentials and edges of a bulk crystal in our DFT code, 2 runs (6 to 30 atoms): 5 to 8 s each on 16 vCPUs (AMD EPYC).", "HSE06 band edges of a bulk crystal in our DFT code (30 atoms): 11 s on 60 vCPUs (AMD EPYC).", "HSE06 band edges of a bulk crystal in our DFT code (6 atoms): 9 s on 16 vCPUs (AMD EPYC).", "r²SCAN+rVV10 relaxation of a slab in our DFT code, 3 runs (84 to 219 atoms): 87 to 1,204 s each on 16 vCPUs (Intel Xeon).", "r²SCAN+rVV10 single point of a slab in our DFT code (219 atoms): 354 s on 60 vCPUs (Intel Xeon).", "r²SCAN+rVV10 single point of a slab in our DFT code, 2 runs (84 to 135 atoms): 171 to 181 s each on 16 vCPUs (Intel Xeon)."]}